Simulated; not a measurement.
{"material": "amorphous Si₆₅La₃₅ oxynitride with 8% N", "family": "silicate, aluminate and oxynitride glasses", "design": {"Al": 0, "Mg": 0, "Sr": 0, "La": 35, "Y": 0, "Sc": 0, "Ta": 0, "Ti": 0, "nitrogen": 8}, "nominal_atomic_percent": {"Si": 23.59, "La": 12.71, "O": 58.6, "N": 5.1}, "method": "One small cell of this glass, which a learned potential quenched from the melt. r²SCAN in the DFT code relaxed the atoms without spin, in a cell whose volume the potential had set, and HSE06 was run on the result. A gap lies between a cell's highest filled and lowest empty levels at Γ, so tail and defect states count. The formation energy is from the elements' crystals and O₂ and N₂ molecules, with no correction. The quench is many orders of magnitude faster than any real melt's, and the glass has no hydrogen or pores, so a deposited film may be denser or lighter. This composition may crystallise, unmix or lose nitrogen when it is really melted.", "check_against_measurements": "None of these values has been checked against measurements.", "atoms_in_the_cell": {"La": 10, "N": 4, "O": 47, "Si": 19}, "shows_crystalline_order": false, "formation_energy_ev_per_atom": -3.036, "r2scan_gap_ev": 3.35, "hse06_gap_ev": 4.562, "relaxation": {"converged": true, "steps": 7, "energy_change_ev": -0.14, "largest_force_left_ev_per_angstrom": 0.044}, "structure_from_the_learned_potential": {"cubic_cell_side_angstrom": 10.521, "positions_angstrom": {"La": [[7.552, 5.505, 2.859], [3.141, 8.318, 5.457], [5.028, 0.547, 9.195], [9.794, 7.205, 6.673], [6.98, 9.95, 5.519], [5.065, 4.316, 9.411], [1.31, 5.959, 10.443], [9.834, 9.134, 3.107], [1.858, 1.87, 1.18], [8.277, 2.643, 0.407]], "N": [[7.805, 0.15, 7.772], [9.984, 8.951, 8.429], [3.8, 3.097, 5.267], [6.1, 4.039, 6.679]], "O": [[8.194, 7.901, 2.028], [5.216, 8.696, 9.121], [7.942, 9.439, 10.256], [7.304, 6.922, 10.33], [2.805, 1.559, 3.207], [7.598, 4.681, 8.952], [6.235, 2.323, 9.962], [10.248, 1.009, 6.829], [1.745, 8.531, 9.963], [0.922, 7.324, 4.595], [1.121, 2.897, 4.719], [9.561, 1.511, 9.409], [8.123, 0.499, 3.512], [1.616, 2.637, 7.591], [5.122, 6.771, 2.402], [4.186, 5.793, 5.499], [6.699, 6.169, 4.947], [4.711, 4.457, 3.207], [1.063, 3.57, 10.107], [3.266, 8.328, 1.599], [9.765, 6.258, 9.197], [0.753, 6.678, 2.08], [5.24, 8.637, 6.501], [8.851, 8.691, 5.087], [1.709, 8.115, 7.302], [3.421, 5.154, 0.86], [2.735, 4.89, 8.614], [7.521, 8.115, 7.849], [3.229, 0.095, 0.308], [1.076, 9.975, 1.619], [1.778, 0.045, 8.254], [10.235, 4.971, 3.806], [8.376, 2.72, 7.385], [4.693, 8.999, 3.762], [5.634, 6.368, 7.608], [7.419, 3.027, 2.593], [6.448, 1.965, 4.866], [5.081, 1.39, 6.98], [8.664, 5.244, 6.61], [6.002, 4.836, 1.007], [3.394, 2.531, 9.563], [8.99, 2.818, 4.582], [8.807, 4.964, 0.759], [2.317, 5.209, 3.841], [5.902, 8.932, 1.274], [2.198, 0.786, 5.762], [10.423, 2.696, 2.323]], "Si": [[4.75, 8.365, 2.294], [3.688, 4.602, 4.46], [0.951, 6.069, 3.546], [2.166, 3.403, 8.909], [5.739, 5.65, 6.107], [7.762, 4.174, 7.335], [5.861, 7.98, 7.87], [5.347, 2.595, 5.97], [1.106, 9.064, 8.495], [10.354, 3.295, 3.823], [7.31, 8.297, 0.713], [8.428, 5.775, 9.927], [9.013, 1.327, 7.897], [8.397, 9.352, 8.647], [7.748, 2.048, 3.827], [2.328, 9.369, 0.766], [1.301, 1.128, 7.118], [2.527, 2.038, 4.702], [4.688, 5.302, 1.806]]}}, "structure_relaxed_by_dft": {"cubic_cell_side_angstrom": 10.521, "positions_angstrom": {"La": [[7.615, 5.512, 2.875], [3.162, 8.31, 5.474], [4.982, 0.562, 9.165], [9.817, 7.19, 6.65], [7.012, 9.967, 5.535], [5.043, 4.35, 9.425], [1.278, 5.951, 10.441], [9.81, 9.175, 3.077], [1.869, 1.86, 1.186], [8.214, 2.681, 0.366]], "N": [[7.807, 0.155, 7.768], [9.986, 8.949, 8.388], [3.798, 3.09, 5.269], [6.112, 4.039, 6.653]], "O": [[8.188, 7.898, 1.987], [5.223, 8.667, 9.126], [7.93, 9.422, 10.231], [7.283, 6.912, 10.293], [2.768, 1.528, 3.251], [7.603, 4.665, 8.959], [6.2, 2.335, 9.908], [10.249, 1.003, 6.853], [1.732, 8.514, 9.949], [0.951, 7.326, 4.607], [1.13, 2.921, 4.802], [9.546, 1.51, 9.431], [8.173, 0.535, 3.535], [1.623, 2.623, 7.634], [5.111, 6.756, 2.417], [4.188, 5.778, 5.497], [6.689, 6.203, 4.931], [4.691, 4.422, 3.203], [1.074, 3.585, 10.133], [3.25, 8.299, 1.558], [9.759, 6.253, 9.166], [0.724, 6.665, 2.095], [5.228, 8.677, 6.509], [8.861, 8.678, 5.042], [1.707, 8.097, 7.304], [3.447, 5.153, 0.854], [2.722, 4.898, 8.62], [7.519, 8.127, 7.806], [3.222, 0.082, 0.285], [1.079, 9.954, 1.601], [1.783, 0.028, 8.257], [10.253, 4.981, 3.857], [8.373, 2.717, 7.395], [4.628, 8.994, 3.73], [5.624, 6.383, 7.579], [7.443, 3.054, 2.619], [6.472, 1.956, 4.873], [5.085, 1.375, 6.946], [8.64, 5.253, 6.601], [6.033, 4.815, 1.045], [3.41, 2.555, 9.568], [9.003, 2.842, 4.622], [8.827, 4.997, 0.753], [2.323, 5.207, 3.821], [5.892, 8.908, 1.275], [2.194, 0.785, 5.791], [10.486, 2.695, 2.395]], "Si": [[4.723, 8.34, 2.271], [3.68, 4.597, 4.459], [0.952, 6.077, 3.558], [2.168, 3.416, 8.935], [5.754, 5.655, 6.09], [7.77, 4.171, 7.336], [5.859, 7.99, 7.862], [5.352, 2.594, 5.961], [1.104, 9.054, 8.488], [10.376, 3.301, 3.878], [7.289, 8.284, 0.679], [8.43, 5.783, 9.913], [9.014, 1.329, 7.921], [8.396, 9.347, 8.623], [7.777, 2.08, 3.845], [2.322, 9.358, 0.739], [1.299, 1.127, 7.15], [2.512, 2.033, 4.728], [4.702, 5.287, 1.817]]}}, "run_times": ["a learned potential's quench at 7 K/ps in LAMMPS, 4 melts to a run, 4 runs (397 to 402 atoms): 3,584 to 6,104 s each on 4 vCPUs (AMD EPYC).", "a learned potential's quench of 6 small cells in LAMMPS (80 atoms): 297 s on 4 vCPUs (AMD EPYC).", "r²SCAN relaxation, 6 runs (77 to 80 atoms): 42 to 99 s each on 16 vCPUs (Intel Xeon).", "r²SCAN single point, 6 runs (77 to 80 atoms): 8 to 20 s each on 16 vCPUs (Intel Xeon).", "HSE06 single point, 6 runs (77 to 80 atoms): 18 to 46 s each on 16 vCPUs (Intel Xeon)."]}